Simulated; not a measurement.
{"what": "One Ar atom of 50 eV hits α-quartz SiO₂(0001) with 9.7 geminal silanols per nm², after adding 2.8 HCl per nm², along the normal, as an ion from a plasma would", "aimed_at": "a point 0.1 Å from the highest Si atom", "series": "Other records change one of the energy, the projectile, the angle, the aim and the surface.", "method": "Born–Oppenheimer dynamics on r²SCAN forces from plane-wave PAW DFT in VASP, at a cutoff of 400 eV, with the PAW files Si_GW, O_GW_new, H_GW, Cl_h and Ar_GW, the Γ point, Gaussian smearing of 0.08 eV and no dipole correction. Our script moved the atoms by velocity Verlet, with a varying time step. The slab was relaxed in r²SCAN, to forces of 0.04 eV/Å, and starts at rest, with no thermal or zero-point motion. The Ar arrives as a neutral atom with 50 eV far from the surface, and stands for an ion that has been neutralised on its way in. The atoms at the slab's back are on weak springs, with friction and a mass of at least 16 daltons, so that they take up the shock as a deep solid would. Atoms over 4.8 Å to the side of the first contact have a weaker friction, which takes up what would have spread sideways, unless the projectile has touched them or they're off their sites. Spin-polarised states are tried as atoms come loose. They're also tried every 70 steps while a bond is broken. From 160 fs on, up to 32 more trials come every four steps while a recoil of B, C, N, O, S, Se, Mo or W that has been torn from its bonds has no moment, or has come back with a high spin (when a lower one is tried), and up to 20 of them every ten steps while a bond is broken and there's no spin. A torn recoil counts as loose. If a trial's state is lower, and the atom or group that gains the moment is loose, that gets the difference back as motion, having been pulled back by too high a state. Otherwise the difference is lost. Whatever comes clear of the slab is taken out of the cell, and its energy is corrected for the rest of its way by calculating it and the slab apart. The run ends 60 fs after the last atom had 1 eV or was on its way out, or at a limit of time or steps. It goes on for up to 510 fs after the hardest collision while a halogen, or a projectile heavier than He, is driven in and most of the energy is potential, since it may then rebound. This one reached its limit at 273 fs, and was continued while something was on its way out, for up to half as long again. If a bond has changed, an atom other than H is over 2 Å from its place, or the slab has gained or lost an atom, it's then relaxed with its back held, which is a sudden quench. In the energy's account and the table of steps, what can't get away counts as it was when taken out.", "surface": "The slab was cut from the bulk crystal, with five planes of Si. Its lowest layers are held at the bulk's places, and their cut bonds are capped with OH. Its top was annealed with the learned potential PET-MAD-S 1.6, and r²SCAN+rVV10 then chose among several forms. The modified layer is the lowest of 5,634 structures that a search on learned potentials tried, of which r²SCAN+rVV10 in our DFT code relaxed and ranked the best. It needn't be the form that a plasma leaves. The cell is Si₃₅Cl₄O₈₄H₃₂, over 144 Å², and 11.6 Å thick. Here only 49 atoms count as its back, and the rest are free. Before the impact, as judged by distance, 0 of the cell's 4 Cl atoms are already bonded to the host, and these molecules or ions lie loose on it: 4 HCl.", "known_errors": "This is one trajectory, and no yield or mean. The first collision changes smoothly with the aim and the energy, but what leaves and what damage stays can change wholly with a shift of a few tenths of an Å, as a real surface's vibrations would bring. The surface is undamaged, where one under a plasma is soon disordered. The electrons stay in their ground state, so an ion's neutralisation energy and any heating of the electrons are left out. Along the part of its path that lies no more than 1 Å outside the slab, Lindhard and Scharff's formula puts the projectile's loss to them at 2.4 eV (5% of its energy), which is only a rough guide for so slow an atom, and ignores the slab's gap, which should lessen it. The usual cells' sizes and frictions were tested with the learned potential NEP89 and a ZBL repulsion, on 780 impacts of Ar at 25 to 75 eV on 13 surfaces, against cells of about 800 to 1,500 atoms, which for the amorphous ones were wider but no deeper. The projectile's fate was the same in 97%, and the energy that it kept differed by a mean 0.4% of the impact's. Where either cell lost an atom off its top, both lost as many in about 70%. The counts of broken bonds differed by 28% of their mean. This sort of impact hasn't been checked against measurements.", "doubts": ["Some of these results are doubtful; see the notes after them."], "depths": "Depths count down from the host's top, which is the highest atom of its own elements in the slab at rest, outside any loose molecule, and are negative above that. Bonds are judged by distance.", "first_atoms_near_the_line_of_flight_in_r²SCAN": [{"atom": "H", "depth_Å": -1.17, "off_the_line_by_Å": 1.83, "bonded_to": "1 Cl", "its_shortest_bond_Å": 1.33, "Bader_charge_e": 0.44}, {"atom": "H", "depth_Å": -0.65, "off_the_line_by_Å": 1.46, "bonded_to": "1 O", "its_shortest_bond_Å": 0.99, "Bader_charge_e": 0.68}, {"atom": "O", "depth_Å": 0.13, "off_the_line_by_Å": 1.29, "bonded_to": "1 Si and 1 H", "its_shortest_bond_Å": 0.99, "Bader_charge_e": -1.49}, {"atom": "O", "depth_Å": 0.33, "off_the_line_by_Å": 1.38, "bonded_to": "1 Si and 1 H", "its_shortest_bond_Å": 1.01, "Bader_charge_e": -1.53}], "outcome_in_r²SCAN": "The Ar is reflected, and keeps 1.72 eV (3.4% of its energy). Knocked clear, but too slow to get away: HCl (loose before the impact). Once relaxed, atoms of the slab that have moved by over 1 Å: 2 Si, 2 Cl, 4 O and 6 H (the deepest began 3.0 Å beneath the host's top), of which 2 took a like atom's place (2 with no change of bonds, as when a group turns). The furthest move is 3.26 Å. Bonds between its remaining atoms that are broken: 2 Si–O and 1 O–H. New ones: 2 Si–O and 1 O–H (0.97 to 1.66 Å). Still in the cell, but no longer within a bond's length of the slab: H₂O.", "the_trajectory_in_r²SCAN": {"fs": 281, "steps": 412, "the_projectile's_greatest_depth_Å": 0.09, "its_closest_approaches_Å": {"Cl": 2.54, "H": 1.76, "O": 1.68, "Si": 1.45}, "falls_to_a_lower_electronic_state": ["0.42 eV at 60 fs"], "what_came_clear": [{"what": "HCl (loose before the impact)", "through": "the top", "clear_after_fs": 175, "from_depths_Å": [-2.2, -1.1], "lacks_along_the_normal_to_get_away_eV": 0.04, "kinetic_energy_sideways_eV": 0.02, "cost_of_the_rest_of_its_way_when_taken_out_eV": 0.06, "kinetic_energy_of_spinning_and_vibrating_then_eV": 0.04}, {"what": "Ar", "through": "the top", "clear_after_fs": 209, "kinetic_energy_far_away_eV": 1.72, "degrees_from_the_normal": 37, "turned_by_degrees": 143, "cost_of_the_rest_of_its_way_when_taken_out_eV": 0.02}], "greatest_kinetic_energy_of_one_of_the_slab's_atoms_eV": {"Si": {"in_the_trajectory": 11.58, "from_a_head-on_collision_of_two_free_atoms": 48.48}, "O": {"in_the_trajectory": 10.85, "from_a_head-on_collision_of_two_free_atoms": 40.84}, "H": {"in_the_trajectory": 2.22, "from_a_head-on_collision_of_two_free_atoms": 4.8}, "Cl": {"in_the_trajectory": 0.33, "from_a_head-on_collision_of_two_free_atoms": 49.82}}, "where_the_energy_is_at_the_end_eV": {"the_motion_of_all_that_left": 1.79, "the_motion_of_all_that_stayed": 15.94, "potential_energy": 17.04, "taken_up_by_friction": 15.99, "lost_in_changes_of_electronic_state": 0.43, "lost_by_the_total's_error": -1.2}, "some_steps": {"columns": ["fs", "the projectile's depth, Å", "its kinetic energy, eV", "its nearest atom, Å", "the slab's kinetic energy, eV", "the potential energy, eV"], "rows": [[0.8, -4.96, 50.01, "Cl 3.69", 0.0, -0.01], [5.0, -4.31, 49.94, "Cl 3.25", 0.0, 0.05], [9.2, -3.66, 49.66, "Cl 2.88", 0.0, 0.31], [13.4, -3.01, 49.05, "H 2.60", 0.02, 0.89], [17.6, -2.37, 48.26, "H 2.21", 0.08, 1.6], [21.9, -1.72, 46.63, "H 1.87", 0.29, 2.99], [26.2, -1.1, 39.74, "H 1.78", 1.4, 8.76], [31.7, -0.41, 22.59, "Si 1.62", 10.34, 16.94], [35.2, -0.12, 9.17, "Si 1.45", 20.81, 19.9], [44.0, 0.08, 1.9, "Si 1.99", 30.23, 17.72], [87.4, -0.48, 1.66, "H 2.52", 15.51, 31.59], [153.1, -1.72, 1.64, "H 2.70", 17.87, 25.65], [195.2, -2.69, 1.74, "O 3.40", 17.59, 22.82], [235.7, null, null, null, 17.15, 20.17], [276.3, null, null, null, 16.54, 16.86]]}}, "the_hardest_collision": {"about": "The step with the greatest force on the projectile, before anything had left. Its potential energy counts from the slab at rest and the projectile far away, and is a single point in each method on r²SCAN's structures.", "fs": 35.2, "depth_Å": -0.12, "nearest_atom": "Si", "distance_Å": 1.45, "r²SCAN_force_eV_per_Å": 57.5, "the_projectile's_kinetic_energy_eV": 9.17, "potential_energy_eV": {"r²SCAN": 19.9, "r²SCAN+rVV10": 19.71, "PBEsol": 19.25, "RPBE": 20.7}, "the_methods'_spread": "1.45 eV, which is 3% of the impact's energy"}, "afterwards": {"about": "The slab was relaxed in r²SCAN to forces of 0.07 eV/Å, which can leave a few tenths of an eV of strain. The lasting energy is that of this slab, and of each atom or group that was taken out, relaxed and at rest, over the untouched slab's and the free projectile's. The other methods' are single points on r²SCAN's structures.", "lasting_energy_eV (negative is downhill)": {"r²SCAN+rVV10": 3.7, "PBEsol": 3.74, "RPBE": 2.63}, "methods_on_its_sign": "they agree", "starting_places_with_no_like_atom_within_1_Å": "2 Si, 3 Cl, 4 O and 5 H", "the_furthest_moves_of_over_1_Å": ["H from -1.29 0.69 0.65 to 1.08 -1.22 1.81", "O from -0.79 1.02 -0.13 to 1.28 -1.12 0.87", "H from 1.19 -1.39 1.17 to 1.57 -3.90 1.64", "H from 0.11 -2.27 -0.35 to 0.87 -0.28 0.59", "O from 0.42 -1.32 -0.33 to 1.72 -2.49 -1.79", "Cl from 1.95 -1.56 2.24 to 2.59 -3.62 2.42", "Si from -0.09 -0.03 -1.16 to 0.87 -1.34 -2.57", "H from 6.13 2.25 -0.31 to 7.81 1.90 0.96", "O from 3.56 -2.02 -2.39 to 4.21 -3.11 -1.39", "H from -0.41 -4.17 0.64 to 0.54 -3.10 -0.04"]}, "starting_structure": {"about": "36 atoms at and beneath the first contact, relaxed in r²SCAN. All places are in Cartesian Å, with x and y from the aim, and z from the host's top. The line of flight crosses x = y = 0 at z = -1.16.", "cell": [[6.439, 11.153, 0.0], [-12.878, 0.0, 0.0], [0.0, 0.0, 25.6]], "r²SCAN_gap_on_these_k-points_eV": 6.39, "atoms": ["Cl 1.95 -1.56 2.24", "Cl -2.67 0.13 2.19", "H 1.19 -1.39 1.17", "H -3.47 0.25 1.14", "H 3.37 -1.07 0.68", "H -1.29 0.69 0.65", "H -0.41 -4.17 0.64", "O 3.86 -0.71 -0.09", "O -0.79 1.02 -0.13", "O 0.09 -3.81 -0.13", "H 3.99 0.99 -0.29", "H -0.50 2.57 -0.30", "O 2.61 3.98 -0.31", "H 1.65 3.74 -0.31", "O 0.42 -1.32 -0.33", "H 0.11 -2.27 -0.35", "O -4.27 0.29 -0.36", "H -4.62 -0.64 -0.40", "O 4.36 1.87 -0.54", "O -0.11 3.46 -0.54", "Si -0.09 -0.03 -1.16", "Si -0.90 4.73 -1.15", "Si 3.58 3.09 -1.27", "O -3.50 2.42 -1.65", "O -2.57 -2.36 -1.66", "O 2.12 -4.09 -1.77", "O 1.20 0.71 -1.78", "O -1.10 -0.36 -2.39", "O 3.56 -2.02 -2.39", "O 2.71 2.69 -2.57", "Si -2.11 -1.49 -2.95", "Si 1.61 1.62 -3.06", "O 1.22 -2.40 -3.61", "O 0.31 2.37 -3.65", "O -1.35 -2.40 -4.05", "O 2.28 0.73 -4.23"]}, "notes_on_the_results": {"doubts": ["The total energy rose by up to 1.21 eV (2% of the impact's energy).", "The run reached its limit of steps at 273 fs, and was stopped at 281, while an atom was still fast or loose or might rebound, so more might yet have happened.", "The HCl that was too slow to get away was taken out all the same, so the slab afterwards lacks it."]}, "run_times": ["r²SCAN relaxation in VASP (155 atoms): 2,540 s on 32 vCPUs (Intel Xeon).", "single points of a free atom or molecule in VASP, in several spin states (r²SCAN), 2 runs (1 to 2 atoms): 32 to 83 s each on 16 vCPUs (AMD EPYC).", "a leg of a r²SCAN trajectory in VASP, 6 runs (156 atoms): 830 to 7,856 s each on 32 vCPUs (AMD EPYC).", "single points in VASP (r²SCAN, r²SCAN+rVV10, PBEsol, RPBE), 3 runs (153 to 156 atoms): 266 to 360 s each on 32 vCPUs (AMD EPYC, Intel Xeon).", "single points of a free atom or molecule in VASP, in several spin states (r²SCAN, r²SCAN+rVV10, PBEsol, RPBE), 2 runs (1 to 2 atoms): 54 to 84 s each on 16 vCPUs (AMD EPYC).", "r²SCAN relaxation in VASP, after an impact, 2 runs (153 atoms): 337 to 4,281 s each on 32 vCPUs (AMD EPYC).", "r²SCAN relaxation in VASP, after an impact (2 atoms): 45 s on 4 vCPUs (AMD EPYC).", "r²SCAN single point in VASP, with Bader's charges by critic2 (155 atoms): 207 s on 32 vCPUs (AMD EPYC)."]}